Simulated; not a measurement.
{"series": "Local modes of N_O–Sc_Zr in monoclinic ZrO₂, by charge", "what_changes": "the charge", "about": "These values are gathered from the members' own records, and the series may have further members that aren't given here. A pair of members is compared in the methods that have both. The methods disagree on it if two put it in opposite orders, each by more than any stated margin, and it's otherwise too close to tell if one is within that margin. Signs are counted likewise. A percentage is null where the mean size is within the margin. Agreement between methods doesn't show that they're right.", "quantities": [{"quantity": "the harmonic wavenumber of the highest local vibrational mode of the defect's light atoms and their neighbours, in cm⁻¹", "methods_and_checks": ["Plane-wave PAW DFT in VASP, by finite displacements, in cells of 64 to 224 sites. Each method relaxes the defect itself, on one fixed lattice. A mode counts as local only outside the host's phonon bands, so a defect with none may still vibrate faster than one whose mode lies in a gap between them. Another method's value is for the mode that is highest in r²SCAN, though it may not be that method's own highest. It's r²SCAN's value times their ratio, which may be from a smaller cell or fewer k-points. A small v is a vacancy. For modes of heavier atoms, r²SCAN passed a check against 45 measured lines in semiconductors, with none in an oxide. It found no mode for one. Its harmonic values of the rest were 2.0% off on average and 9% at worst, and its changes between defects in one host were 8% off, with the right sign in 269 of the 270 that were over 3%. HSE06 was about 2% off, and PBEsol and RPBE 3 to 4% too low."], "members": [{"member": "+1", "note": "In r²SCAN it lies 22% above the host's phonon bands. The light atom with the largest share is N (55%), which is nearest to O at 1.39 Å and Sc at 2.13 Å.", "r²SCAN": 983.0, "HSE06": 1052.0, "PBEsol": 1005.0, "RPBE": 969.0}, {"member": "+4", "note": "In r²SCAN it lies 22% above the host's phonon bands. The light atom with the largest share is N (68%), which is nearest to O at 1.40 Å and O at 1.40 Å. Its form may be metastable in r²SCAN.", "r²SCAN": 986.0, "HSE06": 1038.0, "PBEsol": 968.0, "RPBE": 962.0}], "agreement": {"margin": 10.0, "all methods": {"on_each_member's_sign": {"agree": 2, "disagree": 0}, "on_each_pair's_order": {"agree": 0, "disagree": 0, "too_close_to_tell": 1}}, "HSE06 against r²SCAN": {"on_each_member's_sign": {"agree": 2, "disagree": 0}, "on_each_pair's_order": {"agree": 0, "disagree": 0, "too_close_to_tell": 1}, "mean_difference": 60.5, "mean_absolute_difference_as_percent_of_the_mean_size": 6.1, "mean_absolute_difference_in_changes_between_members_as_percent_of_their_mean_size": null}, "PBEsol against r²SCAN": {"on_each_member's_sign": {"agree": 2, "disagree": 0}, "on_each_pair's_order": {"agree": 0, "disagree": 0, "too_close_to_tell": 1}, "mean_difference": 2.0, "mean_absolute_difference_as_percent_of_the_mean_size": 2.0, "mean_absolute_difference_in_changes_between_members_as_percent_of_their_mean_size": null}, "RPBE against r²SCAN": {"on_each_member's_sign": {"agree": 2, "disagree": 0}, "on_each_pair's_order": {"agree": 0, "disagree": 0, "too_close_to_tell": 1}, "mean_difference": -19.0, "mean_absolute_difference_as_percent_of_the_mean_size": 1.9, "mean_absolute_difference_in_changes_between_members_as_percent_of_their_mean_size": null}}}]}